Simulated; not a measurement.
{"formula": "SmY3V4O16", "space_group": "C222", "property": "effective masses", "method": {"name": "r²SCAN without spin–orbit coupling or phonons, as the bare bands' conductivity masses, averaged over each edge's carriers at 300 K", "program": "Our DFT code and BoltzTraP2 26.3.1"}, "notes": ["A carrier's mass is the harmonic mean over directions.", "The distance to the next band is the least at one k-point, among the states within 0.1 eV of the edge.", "Real 4f levels, which are left out, can lie within the gap, and then take the place of a band edge.", "The calculated cell is nearly 2 copies of a smaller one. That folds the bands, so the next band can be the same one, brought from another wavevector.", "The remaining notes are on the crystal's structure and ground state.", "Sm is calculated as trivalent, with its 4f electrons held in the core, so their moment and levels are left out. Its PAW file is pslibrary's, regenerated with an added f projector that was set by agreement with VASP.", "Sm's empty 4f level may really lie below the conduction band, and narrow the gap.", "The gap in r²SCAN is usually too narrow, unless a real 4f level lies inside it."], "caution": "Some of these results are doubtful; see the notes after them.", "structure": {"cell": {"a": 6.306, "b": 10.129, "c": 10.137}, "sites": [["Sm", "2a", 0, 0, 0], ["Y", "2c", 0.5, 0, 0.5], ["Y", "4k", 0.25, 0.25, 0.2519], ["V", "2b", 0, 0.5, 0], ["V", "2d", 0, 0, 0.5], ["V", "4k", 0.25, 0.25, 0.746], ["O", "8l", 0.0756, 0.1599, 0.8376], ["O", "8l", 0.0763, 0.3423, 0.6554], ["O", "8l", 0.1708, 0.4074, 0.0924], ["O", "8l", 0.173, 0.0917, 0.4083]], "relaxed_in": "r²SCAN", "starting_structure": "a guess, made by putting other elements into another crystal's structure, and relaxing or resizing it with learned potentials"}, "values": {"electron_mass_mₑ": 1.2, "electron_masses_by_direction_mₑ": {"along a": 1.0, "along c": 1.4, "along b": 1.4}, "electron_density_of_states_mass_mₑ": 1.2, "effective_density_of_conduction_states_at_300_K_per_cm3": 3.3e+19, "distance_to_the_next_conduction_band_eV": 0.35, "hole_mass_mₑ": 4.5, "hole_masses_by_direction_mₑ": {"along b": 3.5, "along c": 4.0, "along a": 7.2}, "hole_density_of_states_mass_mₑ": 6.2, "effective_density_of_valence_states_at_300_K_per_cm3": 3.9e+20, "distance_to_the_next_valence_band_eV": 0.03}, "ground_state": {"method": "r²SCAN", "program": "our DFT code", "energy_above_hull_meV_per_atom": 1, "magnetic_order_without_4f_moments": "none"}, "notes_on_the_results": {"on_the_method": {"known_error": "We have no test on bands as narrow as its holes', whose masses depend strongly on the functional, and whose real carriers often hop as small polarons."}}, "run_times": {"this_property": ["Our DFT code, r²SCAN single point with band energies, 5 runs (24 atoms, 32 k-points): from 13 s (bands at 40 k-points) to 66 s (bands at 320 k-points) on 16 vCPUs, summing to 3.5 min.", "Our DFT code, r²SCAN single point with band energies (24 atoms, 32 k-points, bands at 1 k-point): 19 s on 4 vCPUs (Intel Xeon).", "BoltzTraP2, band interpolation and Boltzmann transport (24 atoms, 10 bands, 485 irreducible k-points): 4 s on 4 vCPUs (AMD EPYC).", "Together these used 58 vCPU-minutes."]}}